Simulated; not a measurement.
{"formula": "Sr3ScP3", "space_group": "Pnma", "property": "effective masses", "method": {"name": "r²SCAN+rVV10 without spin–orbit coupling or phonons, as the bare bands' conductivity masses, averaged over each edge's carriers at 300 K", "program": "The DFT code and BoltzTraP2 26.3.1", "known_error": "In our tests against HSE06 with spin–orbit coupling, r²SCAN's mean masses were 8% off for the electrons of 12 semiconductors and 13% off for the holes of nine, which were mostly too light."}, "notes": ["A carrier's mass is the harmonic mean over directions.", "The distance to the next band is the least at one k-point, among the states within 0.1 eV of the edge.", "Coordinates of k are in the reciprocal axes of the conventional cell.", "The remaining notes are on the crystal's structure and ground state.", "The gap in r²SCAN+rVV10 is typically 20 to 30% too narrow, by our tests."], "values": {"electron_mass_mₑ": 1.3, "electron_masses_by_direction_mₑ": {"along b": 0.98, "along c": 1.5, "along a": 1.8}, "electron_density_of_states_mass_mₑ": 2.1, "effective_density_of_conduction_states_at_300_K_per_cm3": 7.8e+19, "conduction_bottom_at": "zone-boundary point k = (0, 0.5, 0.5)", "distance_to_the_next_conduction_band_eV": 0.0, "hole_mass_mₑ": 2.9, "hole_masses_by_direction_mₑ": {"along b": 2.0, "along c": 2.6, "along a": 6.8}, "hole_density_of_states_mass_mₑ": 5.6, "effective_density_of_valence_states_at_300_K_per_cm3": 3.3e+20, "valence_top_at": "near k = (0.06, 0.02, 0.25)", "distance_to_the_next_valence_band_eV": 0.0}, "structure": {"cell": {"a": 12.593, "b": 4.377, "c": 14.047}, "sites": [["Sr", "4c", 0.0743, 0.25, 0.0989], ["Sr", "4c", 0.2697, 0.25, 0.2921], ["Sr", "4c", 0.351, 0.25, 0], ["Sc", "4c", 0.049, 0.25, 0.7036], ["P", "4c", 0.0408, 0.25, 0.3552], ["P", "4c", 0.0969, 0.25, 0.8814], ["P", "4c", 0.2368, 0.25, 0.6314]], "relaxed_in": "r²SCAN+rVV10", "starting_structure": "a guess, made by putting other elements into another crystal's structure, and relaxing or resizing it with learned potentials"}, "ground_state": {"method": "r²SCAN+rVV10", "program": "dft", "energy_above_hull_meV_per_atom": 0, "magnetic_order": "none"}, "notes_on_the_results": {"notes": ["Two bands meet at the conduction bottom."]}, "run_times": {"this_property": ["r²SCAN+rVV10 single point with band energies, 6 runs (28 atoms, 12 k-points): from 15 s (bands at 24 k-points) to 1.7 min (bands at 320 k-points) on 16 vCPUs (AMD EPYC), summing to 6.2 min.", "r²SCAN+rVV10 single point with band energies (28 atoms, 12 k-points, bands at 2 k-points): 38 s on 4 vCPUs (AMD EPYC).", "BoltzTraP2, band interpolation and Boltzmann transport (28 atoms, 17 bands, 458 irreducible k-points): 10 s on 4 vCPUs (Intel Xeon).", "Together these used 1.7 vCPU-hours."]}}